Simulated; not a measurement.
{"series": "Pairs of a vacancy of O with a defect on a site of Zr in monoclinic ZrO2, at the charge -1", "what_changes": "the partner", "about": "These values are gathered from the members' own records, and the series may have further members that aren't given here. A pair of members is compared in the methods that have both. The methods disagree on it if two put it in opposite orders, each by more than any stated margin, and it's otherwise too close to tell if one is within that margin. Signs are counted likewise. A percentage is null where the mean size is within the margin. Agreement between methods doesn't show that they're right.", "quantities": [{"quantity": "the relaxation volume with the Fermi level tied to the valence band's edge, in Å³", "methods_and_checks": ["Plane-wave PAW DFT, from supercells' stresses, with each method on its own lattice. Against measurements, and as a share of their mean size, HSE06 missed the volumes of 12 dopants in Si, Ge, GaAs and diamond by 20% on average, the pressure shifts of 16 levels in Si, Ge, GaAs and InP by 19%, and the traceless dipoles of 6 defects in Si and diamond by 26%, with every clear sign right. Most of those levels' shifts are largely the band's own. No other host was checked, and so no oxide or nitride."], "members": [{"member": "Al on a site of Zr", "HSE06": -4.8, "DD-r²SCAN": -3.4, "r²SCAN": -3.4}, {"member": "Ca on a site of Zr", "HSE06": 4.8, "DD-r²SCAN": 6.8, "r²SCAN": 6.6}, {"member": "Ga on a site of Zr", "HSE06": -1.3, "DD-r²SCAN": -0.2, "r²SCAN": -0.3}, {"member": "Ge on a site of Zr", "HSE06": 3.3, "DD-r²SCAN": 5.2, "r²SCAN": 4.9}, {"member": "La on a site of Zr", "HSE06": 9.1, "DD-r²SCAN": 10.0, "r²SCAN": 9.7}, {"member": "Mg on a site of Zr", "HSE06": -1.7, "DD-r²SCAN": 0.0, "r²SCAN": -0.1}, {"member": "Nb on a site of Zr", "HSE06": -0.7, "DD-r²SCAN": 0.8, "r²SCAN": 0.4}, {"member": "Sc on a site of Zr", "HSE06": -1.0, "DD-r²SCAN": -0.4, "r²SCAN": -0.7}, {"member": "Si on a site of Zr", "HSE06": 2.6, "DD-r²SCAN": 5.0, "r²SCAN": 4.7}, {"member": "Sr on a site of Zr", "HSE06": 7.8, "DD-r²SCAN": 8.2, "r²SCAN": 8.2}, {"member": "Ta on a site of Zr", "HSE06": -4.3, "DD-r²SCAN": -3.8, "r²SCAN": -4.0}, {"member": "Y on a site of Zr", "HSE06": 4.2, "DD-r²SCAN": 5.7, "r²SCAN": 5.4}], "agreement": {"margin": 0.7, "all methods": {"on_each_member's_sign": {"agree": 8, "disagree": 0, "too_close_to_tell": 4}, "on_each_pair's_order": {"agree": 55, "disagree": 0, "too_close_to_tell": 11}}, "DD-r²SCAN against HSE06": {"on_each_member's_sign": {"agree": 8, "disagree": 0, "too_close_to_tell": 4}, "on_each_pair's_order": {"agree": 56, "disagree": 0, "too_close_to_tell": 10}, "mean_difference": 1.32, "mean_absolute_difference_as_percent_of_the_mean_size": 34.9, "mean_absolute_difference_in_changes_between_members_as_percent_of_their_mean_size": 14.2}, "r²SCAN against HSE06": {"on_each_member's_sign": {"agree": 8, "disagree": 0, "too_close_to_tell": 4}, "on_each_pair's_order": {"agree": 55, "disagree": 0, "too_close_to_tell": 11}, "mean_difference": 1.12, "mean_absolute_difference_as_percent_of_the_mean_size": 29.4, "mean_absolute_difference_in_changes_between_members_as_percent_of_their_mean_size": 13.7}}}]}